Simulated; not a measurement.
{"material": "amorphous Sb₂₄Si₁₂S₆₄", "family": "chalcogenide glasses", "design": {"Ge": 0, "As": 0, "Sb": 24, "Si": 12, "Ga": 0, "chalcogens": {"S": 100}}, "nominal_atomic_percent": {"Sb": 24, "Si": 12, "S": 64.0}, "method": "One small cell of this glass. Two learned potentials were used, both NEPs fitted to r²SCAN-D3. The second is the first, fitted further with 1,739 structures of Sb with S, Se or Te. The second quenched this cell from the melt, at the density of its own larger glasses. The first's quench, which is also among the runs, only gave the glass's own record its density. r²SCAN-D3 in the DFT code relaxed the atoms without spin, with the volume held, and HSE06 was run on the result. A gap lies between a cell's highest filled and lowest empty levels at Γ. The gap without tail states leaves about four orbitals per hundred atoms out of each band. The formation energy is from the elements' crystals, with no correction. The quench is many orders of magnitude faster than any real melt's, and the glass has no hydrogen or pores, so a deposited film may be denser or lighter. This composition may crystallise or unmix when it is really melted. The potentials' structures are approximate, which can leave the gaps a little too narrow, and the second's haven't been compared with measurements. No glass with Sb and without Ge was compared with measurements.", "check_against_measurements": "None of these values has been checked against measurements.", "atoms_in_the_cell": {"S": 53, "Sb": 20, "Si": 10}, "shows_crystalline_order": false, "formation_energy_ev_per_atom": -0.376, "r2scan_gap_ev": null, "r2scan_gap_without_tail_states_ev": 2.438, "hse06_gap_ev": null, "hse06_gap_without_tail_states_ev": 3.026, "relaxation": {"converged": true, "largest_force_left_ev_per_angstrom": 0.027}, "structure_from_the_learned_potential": {"cubic_cell_side_angstrom": 13.379, "positions_angstrom": {"S": [[0.743, 0.3, 0.428], [7.038, 9.892, 4.668], [12.949, 2.146, 5.806], [8.192, 1.111, 9.572], [8.654, 6.484, 4.255], [5.575, 0.166, 4.078], [12.01, 2.993, 1.132], [2.485, 1.812, 10.992], [1.862, 7.439, 12.053], [13.184, 10.259, 11.992], [8.008, 10.883, 9.689], [8.903, 7.819, 8.892], [0.316, 8.51, 6.685], [4.185, 1.759, 0.649], [10.874, 12.675, 11.263], [0.862, 5.562, 1.777], [2.79, 5.232, 1.223], [0.707, 5.416, 9.052], [2.866, 0.86, 6.324], [7.602, 12.474, 6.826], [9.967, 9.341, 12.09], [4.991, 13.123, 9.304], [4.41, 3.379, 4.379], [11.284, 6.19, 11.021], [8.741, 1.464, 1.007], [10.369, 9.645, 3.009], [7.238, 10.638, 1.395], [4.088, 10.19, 3.02], [0.835, 12.374, 4.354], [11.26, 12.292, 6.014], [1.443, 2.134, 3.165], [10.621, 4.828, 8.174], [4.923, 4.981, 11.913], [12.221, 6.871, 3.961], [5.49, 6.099, 6.538], [5.618, 9.549, 8.01], [2.019, 10.676, 9.015], [11.579, 0.328, 2.849], [3.178, 7.384, 8.916], [13.186, 11.632, 5.963], [5.95, 7.451, 2.251], [6.059, 2.202, 7.06], [3.278, 11.396, 12.908], [12.521, 2.909, 10.535], [5.555, 1.057, 12.697], [8.067, 4.848, 10.547], [0.212, 0.138, 8.622], [9.574, 3.108, 3.715], [2.231, 6.047, 4.994], [11.572, 10.169, 8.956], [1.161, 9.184, 1.834], [6.799, 8.181, 11.683], [8.332, 4.972, 0.801]], "Sb": [[1.303, 12.074, 11.179], [0.065, 7.527, 0.436], [2.927, 13.097, 1.414], [8.399, 7.157, 1.927], [6.099, 6.298, 10.168], [5.491, 11.747, 5.817], [1.089, 2.446, 9.049], [7.574, 3.215, 2.305], [2.459, 5.026, 12.146], [13.378, 6.156, 6.049], [10.368, 8.119, 4.975], [4.066, 9.477, 9.942], [8.404, 12.682, 11.306], [8.633, 11.356, 3.282], [11.559, 0.906, 7.479], [3.396, 9.156, 0.863], [3.589, 4.541, 6.404], [0.251, 8.734, 9.123], [4.91, 1.987, 10.465], [4.066, 8.103, 6.699]], "Si": [[9.625, 5.983, 9.685], [13.186, 1.426, 1.962], [8.447, 9.034, 10.638], [6.058, 9.514, 2.754], [6.679, 0.411, 8.179], [4.743, 1.576, 5.436], [1.177, 1.02, 4.984], [10.433, 1.979, 2.159], [11.328, 10.605, 10.999], [12.192, 4.792, 9.653]]}}, "structure_relaxed_by_dft": {"cubic_cell_side_angstrom": 13.379, "positions_angstrom": {"S": [[0.662, 0.75, 0.358], [7.449, 9.996, 4.262], [12.903, 2.121, 6.108], [8.158, 0.682, 9.532], [8.856, 6.484, 3.902], [5.128, 0.382, 4.23], [11.818, 3.152, 1.431], [2.545, 1.844, 11.372], [1.506, 7.784, 12.229], [12.783, 10.713, 12.938], [8.636, 10.496, 9.247], [9.136, 7.33, 8.689], [13.3, 8.204, 6.883], [4.251, 1.608, 0.785], [9.792, 12.278, 12.342], [0.834, 5.39, 1.433], [2.859, 5.431, 1.115], [0.377, 5.192, 8.897], [2.906, 2.082, 6.405], [6.94, 12.24, 6.829], [10.368, 8.755, 11.759], [4.789, 13.28, 9.373], [5.087, 3.922, 4.45], [10.98, 5.416, 11.126], [8.805, 1.284, 1.057], [10.71, 9.663, 2.602], [7.46, 10.544, 0.968], [4.405, 10.345, 2.781], [1.364, 12.727, 4.483], [12.061, 11.757, 6.169], [1.439, 2.339, 3.244], [10.433, 4.195, 8.143], [4.964, 5.518, 12.034], [12.394, 7.064, 3.71], [5.472, 7.354, 5.715], [5.092, 9.802, 8.309], [1.656, 10.29, 9.456], [11.687, 0.347, 3.028], [2.76, 7.154, 9.147], [0.649, 11.353, 5.866], [6.072, 7.499, 1.968], [6.239, 2.301, 7.166], [3.099, 11.514, 12.863], [12.569, 2.403, 10.379], [5.664, 1.109, 12.79], [7.702, 4.537, 10.334], [0.976, 13.344, 8.468], [9.294, 2.847, 3.948], [2.276, 6.324, 4.628], [11.942, 11.294, 9.761], [1.484, 9.074, 2.164], [7.113, 8.079, 11.489], [8.285, 4.71, 0.714]], "Sb": [[0.626, 11.924, 11.076], [13.368, 7.681, 0.825], [2.686, 13.07, 1.346], [8.482, 6.977, 1.551], [6.076, 6.351, 10.029], [4.588, 12.13, 6.127], [1.398, 2.314, 9.238], [7.473, 2.973, 2.269], [2.491, 5.452, 12.08], [0.064, 6.051, 5.696], [10.405, 8.244, 4.585], [3.682, 9.197, 10.201], [7.746, 12.041, 10.96], [8.913, 11.341, 2.788], [12.06, 0.334, 7.724], [3.426, 9.272, 0.732], [3.962, 5.422, 6.132], [0.304, 7.755, 9.266], [4.854, 2.052, 10.62], [3.901, 9.136, 6.248]], "Si": [[9.471, 5.417, 9.603], [13.129, 1.602, 2.064], [8.786, 8.688, 10.329], [6.344, 9.533, 2.486], [6.503, 0.403, 8.186], [4.877, 2.064, 5.487], [1.272, 1.401, 5.161], [10.355, 1.901, 2.383], [11.111, 10.76, 11.643], [11.992, 4.302, 9.62]]}}, "notes_on_the_results": {"why_null": "Values of r2scan_gap_ev and hse06_gap_ev that aren't known to be sound are left out."}, "run_times": ["the first learned potential's quench at 0.5 K/ps in LAMMPS, 4 melts to a run, 4 runs (400 atoms): 7,330 to 7,431 s each on 4 vCPUs (AMD EPYC).", "the second learned potential's quench at 0.5 K/ps in LAMMPS, 16 melts to a run: 5,338 s on 16 vCPUs (AMD EPYC).", "the second learned potential's quench of small cells in LAMMPS, 6 cells to a run: 124 s on 8 vCPUs (AMD EPYC).", "r²SCAN-D3 relaxation of the atoms in the DFT code, 6 cells to a run: 427 s on 16 vCPUs (Intel Xeon).", "HSE06 single point, 6 cells to a run: 97 s on 16 vCPUs (AMD EPYC).", "r²SCAN-D3 single point, 6 cells to a run: 47 s on 16 vCPUs (AMD EPYC)."]}